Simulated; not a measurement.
{"series": "On fluorinated monoclinic HfO₂(-111), with 18.3 F per nm², one Hf atom takes one CH₃CN after another", "what_changes": "their number", "about": "These values are gathered from the members' own records, and the series may have further members that aren't given here. A pair of members is compared in the methods that have both. The methods disagree on it if two put it in opposite orders, each by more than any stated margin, and it's otherwise too close to tell if one is within that margin. Signs are counted likewise. A percentage is null where the mean size is within the margin. Agreement between methods doesn't show that they're right.", "quantities": [{"quantity": "the energy to take up the last ligand, in eV", "methods_and_checks": ["A model of a step in thermal atomic layer etching. Materials and reagents are varied systematically, so this pair needn't be a known or workable etch. Each value is the energy of its equation's right side less the left, so a large positive one is a very unfavourable step. What isn't in square brackets is a gas. Each gas is the one written molecule, though some would condense or form dimers, as those of Al and Ga do strongly. Plane-wave PAW DFT, with no zero-point terms. Learned potentials proposed the structures, r²SCAN+rVV10 converged them, and any other method is a single point on those. RPBE has no dispersion term, so can put a state that dispersion binds, as it does a large adsorbed molecule, far too high. This sort of step hasn't been checked against measurements on surfaces. With two or more ligands on the atom, one search alone can miss a far lower form. "], "members": [{"member": "1", "note": "[surface] + CH₃CN → [Hf with 1 CH₃CN]. It starts from a rebuilt surface, 1.19 eV below the prepared one in r²SCAN+rVV10, in which the Hf atom has already come out onto the surface, 6.3 Å from its site, and has 6 F as neighbours. An O and an F have also traded sites 8 Å from that atom, which gives 0.2 eV of that gain. With 1 CH₃CN, 1 of the surface's own O has changed site. That state's energy includes this, on which the methods can differ much. The whole face can rebuild to a lower form. Its own record lists a doubt.", "r²SCAN+rVV10": -1.79, "HSE06-D3(BJ)": -1.65, "rev-vdW-DF2": -1.41, "RPBE": -0.15, "ωB97M-V": -1.76}, {"member": "2", "note": "[Hf with 1 CH₃CN] + CH₃CN → [Hf with 2 CH₃CN]. It starts from a rebuilt surface, 1.19 eV below the prepared one in r²SCAN+rVV10, in which the Hf atom has already come out onto the surface, 6.3 Å from its site, and has 6 F as neighbours. An O and an F have also traded sites 8 Å from that atom, which gives 0.2 eV of that gain. With 1 CH₃CN, 1 of the surface's own O has changed site. That state's energy includes this, on which the methods can differ much. With 2 CH₃CN, 1 of the surface's own O has changed site. That state's energy includes this, on which the methods can differ much. With 2 CH₃CN, the Hf atom has moved 6.3 Å from its place in the rebuilt surface. The whole face can rebuild to a lower form. Its own record lists a doubt.", "r²SCAN+rVV10": -1.15, "HSE06-D3(BJ)": -1.0, "rev-vdW-DF2": -0.89, "RPBE": 0.06, "ωB97M-V": -1.18}], "agreement": {"margin": 0.03, "all methods but RPBE": {"on_each_member's_sign": {"agree": 2, "disagree": 0}, "on_each_pair's_order": {"agree": 1, "disagree": 0}}, "all methods": {"on_each_member's_sign": {"agree": 1, "disagree": 1}, "on_each_pair's_order": {"agree": 1, "disagree": 0}}, "HSE06-D3(BJ) against r²SCAN+rVV10": {"on_each_member's_sign": {"agree": 2, "disagree": 0}, "on_each_pair's_order": {"agree": 1, "disagree": 0}, "mean_difference": 0.145, "mean_absolute_difference_as_percent_of_the_mean_size": 9.9, "mean_absolute_difference_in_changes_between_members_as_percent_of_their_mean_size": 1.6}, "rev-vdW-DF2 against r²SCAN+rVV10": {"on_each_member's_sign": {"agree": 2, "disagree": 0}, "on_each_pair's_order": {"agree": 1, "disagree": 0}, "mean_difference": 0.32, "mean_absolute_difference_as_percent_of_the_mean_size": 21.8, "mean_absolute_difference_in_changes_between_members_as_percent_of_their_mean_size": 18.8}, "ωB97M-V against r²SCAN+rVV10": {"on_each_member's_sign": {"agree": 2, "disagree": 0}, "on_each_pair's_order": {"agree": 1, "disagree": 0}, "mean_difference": 0.0, "mean_absolute_difference_as_percent_of_the_mean_size": 2.0, "mean_absolute_difference_in_changes_between_members_as_percent_of_their_mean_size": 9.4}, "RPBE against r²SCAN+rVV10": {"on_each_member's_sign": {"agree": 1, "disagree": 1}, "on_each_pair's_order": {"agree": 1, "disagree": 0}, "mean_difference": 1.43, "mean_absolute_difference_as_percent_of_the_mean_size": 96.9, "mean_absolute_difference_in_changes_between_members_as_percent_of_their_mean_size": 67.2}}}, {"quantity": "the energy for the atom to leave with its ligands, in eV", "methods_and_checks": ["A model of a step in thermal atomic layer etching. Materials and reagents are varied systematically, so this pair needn't be a known or workable etch. Each value is the energy of its equation's right side less the left, so a large positive one is a very unfavourable step. What isn't in square brackets is a gas. Each gas is the one written molecule, though some would condense or form dimers, as those of Al and Ga do strongly. Plane-wave PAW DFT, with no zero-point terms. Learned potentials proposed the structures, r²SCAN+rVV10 converged them, and any other method is a single point on those. RPBE has no dispersion term, so can put a state that dispersion binds, as it does a large adsorbed molecule, far too high. This sort of step hasn't been checked against measurements on surfaces. With two or more ligands on the atom, one search alone can miss a far lower form. "], "members": [{"member": "1", "note": "[Hf with 1 CH₃CN] → [vacancy] + HfF₄(CH₃CN). It starts from a rebuilt surface, 1.19 eV below the prepared one in r²SCAN+rVV10, in which the Hf atom has already come out onto the surface, 6.3 Å from its site, and has 6 F as neighbours. An O and an F have also traded sites 8 Å from that atom, which gives 0.2 eV of that gain. With 1 CH₃CN, 1 of the surface's own O has changed site. That state's energy includes this, on which the methods can differ much. The whole face can rebuild to a lower form. Its own record lists a doubt.", "r²SCAN+rVV10": 3.71, "HSE06-D3(BJ)": 3.45, "rev-vdW-DF2": 2.86, "RPBE": 0.67, "ωB97M-V": 3.79}, {"member": "2", "note": "[Hf with 2 CH₃CN] → [vacancy] + HfF₄(CH₃CN)₂. It starts from a rebuilt surface, 1.19 eV below the prepared one in r²SCAN+rVV10, in which the Hf atom has already come out onto the surface, 6.3 Å from its site, and has 6 F as neighbours. An O and an F have also traded sites 8 Å from that atom, which gives 0.2 eV of that gain. With 2 CH₃CN, 1 of the surface's own O has changed site. That state's energy includes this, on which the methods can differ much. With 2 CH₃CN, the Hf atom has moved 6.3 Å from its place in the rebuilt surface. The whole face can rebuild to a lower form. Its own record lists a doubt.", "r²SCAN+rVV10": 4.32, "HSE06-D3(BJ)": 3.99, "rev-vdW-DF2": 3.32, "ωB97M-V": 4.45}]}, {"quantity": "the energy of the whole removal from this site, in eV", "methods_and_checks": ["A model of a step in thermal atomic layer etching. Materials and reagents are varied systematically, so this pair needn't be a known or workable etch. Each value is the energy of its equation's right side less the left, so a large positive one is a very unfavourable step. What isn't in square brackets is a gas. Each gas is the one written molecule, though some would condense or form dimers, as those of Al and Ga do strongly. Plane-wave PAW DFT, with no zero-point terms. Learned potentials proposed the structures, r²SCAN+rVV10 converged them, and any other method is a single point on those. RPBE has no dispersion term, so can put a state that dispersion binds, as it does a large adsorbed molecule, far too high. This sort of step hasn't been checked against measurements on surfaces. With two or more ligands on the atom, one search alone can miss a far lower form. "], "members": [{"member": "1", "note": "[surface] + CH₃CN → [vacancy] + HfF₄(CH₃CN). It starts from a rebuilt surface, 1.19 eV below the prepared one in r²SCAN+rVV10, in which the Hf atom has already come out onto the surface, 6.3 Å from its site, and has 6 F as neighbours. An O and an F have also traded sites 8 Å from that atom, which gives 0.2 eV of that gain. The whole face can rebuild to a lower form. Its own record lists a doubt.", "r²SCAN+rVV10": 1.92, "HSE06-D3(BJ)": 1.8, "rev-vdW-DF2": 1.45, "RPBE": 0.53, "ωB97M-V": 2.03}, {"member": "2", "note": "[surface] + 2 CH₃CN → [vacancy] + HfF₄(CH₃CN)₂. It starts from a rebuilt surface, 1.19 eV below the prepared one in r²SCAN+rVV10, in which the Hf atom has already come out onto the surface, 6.3 Å from its site, and has 6 F as neighbours. An O and an F have also traded sites 8 Å from that atom, which gives 0.2 eV of that gain. The whole face can rebuild to a lower form. Its own record lists a doubt.", "r²SCAN+rVV10": 1.38, "HSE06-D3(BJ)": 1.33, "rev-vdW-DF2": 1.01, "RPBE": 0.35, "ωB97M-V": 1.51}], "agreement": {"margin": 0.03, "all methods but RPBE": {"on_each_member's_sign": {"agree": 2, "disagree": 0}, "on_each_pair's_order": {"agree": 1, "disagree": 0}}, "all methods": {"on_each_member's_sign": {"agree": 2, "disagree": 0}, "on_each_pair's_order": {"agree": 1, "disagree": 0}}, "HSE06-D3(BJ) against r²SCAN+rVV10": {"on_each_member's_sign": {"agree": 2, "disagree": 0}, "on_each_pair's_order": {"agree": 1, "disagree": 0}, "mean_difference": -0.085, "mean_absolute_difference_as_percent_of_the_mean_size": 5.2, "mean_absolute_difference_in_changes_between_members_as_percent_of_their_mean_size": 13.0}, "rev-vdW-DF2 against r²SCAN+rVV10": {"on_each_member's_sign": {"agree": 2, "disagree": 0}, "on_each_pair's_order": {"agree": 1, "disagree": 0}, "mean_difference": -0.42, "mean_absolute_difference_as_percent_of_the_mean_size": 25.5, "mean_absolute_difference_in_changes_between_members_as_percent_of_their_mean_size": 18.5}, "ωB97M-V against r²SCAN+rVV10": {"on_each_member's_sign": {"agree": 2, "disagree": 0}, "on_each_pair's_order": {"agree": 1, "disagree": 0}, "mean_difference": 0.12, "mean_absolute_difference_as_percent_of_the_mean_size": 7.3, "mean_absolute_difference_in_changes_between_members_as_percent_of_their_mean_size": 3.7}, "RPBE against r²SCAN+rVV10": {"on_each_member's_sign": {"agree": 2, "disagree": 0}, "on_each_pair's_order": {"agree": 1, "disagree": 0}, "mean_difference": -1.21, "mean_absolute_difference_as_percent_of_the_mean_size": 73.3, "mean_absolute_difference_in_changes_between_members_as_percent_of_their_mean_size": 66.7}}}]}